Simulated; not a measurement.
{"material": "Pnnm OsP₂(101) on P6₃/mmc LaSeF(10-10)", "family": "junctions of semiconductors and insulators", "design": {"substrate": "LaSeF", "film": "OsP2", "fit": 1}, "method": "One abrupt interface between two stoichiometric slabs in vacuum, at 0 K, with the film strained to the substrate. Indices are on the axes of each space group's standard setting. Each crystal was relaxed beforehand in r²SCAN+rVV10 in VASP. The learned potential PET-MAD ranked its faces and endings, and with D3 chose the arrangement, and but for magnetic metals and some other magnets set the film's thinning and inner displacements and each slab's far face, which DFT holds as they are. r²SCAN+rVV10 in our DFT code (PAW, 480 eV, dipole correction) relaxed up to 6 Å on each side of the interface, and the same atoms of each slab alone, for up to three pairs of endings. The values are those of the pair with the highest work of separation less the cost of its two cuts, which is the potential's less what the bare slabs gain in DFT. Band edges are those of the unstrained bulk crystals in HSE06, plus any spin–orbit shift from r²SCAN in VASP, lined up by the atoms' potentials in each slab's middle, and followed to the interface along any field there.", "check_against_measurements": {"summary": "The valence offsets were compared with published measurements on 103 pairs, whatever face was measured, and the conduction offsets on 40, many of them derived from measured gaps. They were 0.91 and 0.93 eV off (root mean square). Half of the valence offsets were within 0.38 eV, but 19 missed by over 1 eV, and the worst by 3.9 eV. Sorted afterwards, those with a face that is said to be made neutral by a partly filled plane, or with a warning of a field, did no better than predicting no change, and those with a gap of over 6 eV were about 1.2 eV off. The work and the dipole are unchecked. About a fifth of the library was added after this comparison: most of its magnets, ordered alloys and semimetals, every crystal of over 24 atoms, and those with Pr, Nd or a noble gas.", "properties": {"valence offset": {"bar": "missed, with a mean error in a change of 0.92 eV, against a bar of 0.35 and 1.76 for predicting no change", "least_change_taken_as_resolved": "0.95 eV"}, "conduction offset": {"bar": "missed, with a mean error in a change of 0.70 eV, against a bar of 0.35 and 1.42 for predicting no change", "least_change_taken_as_resolved": "0.95 eV"}}}, "warnings": ["Nothing tests how far the two crystals would react in time, or whether this interface could be grown. Other faces, endings or oxygen contents can give very different values."], "caution": "Some of these results are doubtful; see the notes after them.", "substrate": {"formula": "LaSeF", "space_group": "P6_3/mmc", "lattice_lengths_A": [4.205, 4.205, 8.193], "face": "(10-10)", "cells_in_the_ending": 1, "outer_planes_before_relaxing": "F, La at 1.2 Å, Se₂ at 2.4 Å", "on_the_relaxed_bare_face": "each element's outermost atom lies at a depth of 0.0 Å for F, 1.2 Å for La and 2.4 Å for Se", "hse06_gap_eV": 2.45, "r2scan_rvv10_gap_without_spin_orbit_coupling_eV": 2.08, "spin_orbit_coupling_included": true, "bare_ionisation_energy_eV": 5.4, "bare_electron_affinity_eV": 2.96}, "film": {"formula": "OsP2", "space_group": "Pnnm", "lattice_lengths_A": [5.088, 5.895, 2.931], "face": "(101)", "cells_in_the_ending": 1, "outer_planes_before_relaxing": "P₂, Os₂ at 0.4 Å, P₂ at 0.8 Å, P₂ at 2.5 Å", "on_the_relaxed_bare_face": "each element's outermost atom lies at a depth of 0.0 Å for P and 0.4 Å for Os", "note": "The lattice lengths are the unstrained crystal's, and the bare levels the strained film's.", "hse06_gap_eV": 1.38, "r2scan_rvv10_gap_without_spin_orbit_coupling_eV": 0.92, "spin_orbit_coupling_included": true, "bare_ionisation_energy_eV": 5.6, "bare_electron_affinity_eV": 4.23}, "fit": "2 cells of OsP₂(101) on 2 of LaSeF(10-10), with [1-1-1] along [0001], in 68.9 Å² and 168 atoms; the film is strained by +1.1% and −1.5% in the plane and +0.2% along its normal", "values": {"valence_offset_eV": 0.49, "conduction_offset_eV": -0.58, "work_of_separation_J_per_m2": 0.56, "shortest_distance_across_A": 2.16, "interface_dipole_eV": 0.69, "alignment": "straddling (type I), with the lower conduction edge in OsP₂ and the higher valence edge in OsP₂"}, "standard_errors": {}, "definitions": {"valence_offset_eV": "The film's valence edge less the substrate's.", "conduction_offset_eV": "The film's conduction edge less the substrate's.", "work_of_separation_J_per_m2": "The energy to part the interface into two relaxed slabs, with the film still strained.", "shortest_distance_across_A": "The shortest distance between an atom of the substrate and one of the film.", "interface_dipole_eV": "How far joining raises the film's levels against the substrate's, from where a common vacuum level puts them."}, "search": ["the learned potential PET-MAD, with D3's dispersion, relaxed 32 placings, and has a work of separation of 0.54 J/m² for this one", "LaSeF ends, before relaxing and in one cell of its face, in F, La at 1.2 Å, Se₂ at 2.4 Å", "OsP₂ ends, before relaxing and in one cell of its face, in P₂, Os₂ at 0.4 Å, P₂ at 0.8 Å, P₂ at 2.5 Å"], "other_endings": [], "bonding": "shortest distance across 2.16 Å (Os–F, the film's atom first); contacts within 1.17 times their covalent radii and 0.7 Å of both atoms' shortest: Os–F 2.9 per nm² at 2.16–2.20 Å, P–La 2.9 per nm² at 3.19–3.43 Å", "structure": {"cell_A": [[0.0, 8.193, 0.0], [-8.411, 0.0, 0.0], [0.0, 0.0, 56.0]], "symbols": "F La Se Se La F La F Se Se La F La F Se Se La F La F Se Se La F La F Se Se La F F La Se Se La F La F Se Se La F La F Se Se La F La F Se Se La F La F Se Se La F P P Os Os P P P P Os Os P P P P Os Os P P P P Os Os P P P P Os Os P P P P Os Os P P P P Os Os P P P P Os Os P P P P Os Os P P P P Os Os P P P P Os Os P P P P Os Os P P P P Os Os P P P P Os Os P P P P Os Os P P P P Os Os P P P P Os Os P P P P Os Os P P", "substrate_atoms": 60, "positions_from_the_learned_potential_A": [[-8.41, 2.05, 7.03], [-2.1, 2.05, 8.25], [-8.41, 8.16, 9.4], [-8.41, 4.13, 9.4], [-2.1, 6.14, 10.6], [-2.1, 2.05, 10.6], [-4.2, 2.05, 11.81], [-4.2, 6.14, 11.84], [-2.11, 8.19, 13.04], [-2.11, 4.1, 13.04], [-0.0, 6.14, 14.25], [-0.0, 2.05, 14.25], [-2.1, 2.05, 15.46], [-2.1, 6.14, 15.46], [-0.0, 0.0, 16.68], [-0.0, 4.1, 16.68], [-2.1, 6.14, 17.89], [-2.1, 2.05, 17.89], [-4.21, 2.05, 19.11], [-4.21, 6.14, 19.11], [-2.1, 0.0, 20.31], [-2.12, 4.09, 20.32], [-0.02, 6.15, 21.54], [-0.0, 2.1, 21.52], [-2.1, 2.04, 22.78], [-2.11, 6.14, 22.76], [-4.22, 8.19, 24.02], [-4.2, 4.02, 23.91], [-2.13, 6.08, 25.19], [-4.36, 5.84, 26.28], [-4.21, 2.05, 7.03], [-6.31, 2.05, 8.25], [-4.2, 8.16, 9.4], [-4.2, 4.13, 9.4], [-6.31, 6.14, 10.6], [-6.31, 2.05, 10.6], [-8.41, 2.05, 11.81], [-8.41, 6.14, 11.84], [-6.31, 8.19, 13.04], [-6.31, 4.1, 13.04], [-4.21, 6.14, 14.25], [-4.21, 2.05, 14.25], [-6.31, 2.05, 15.46], [-6.31, 6.14, 15.46], [-4.21, 0.0, 16.68], [-4.21, 4.1, 16.68], [-6.31, 6.14, 17.89], [-6.31, 2.05, 17.89], [-8.41, 2.05, 19.11], [-8.41, 6.14, 19.11], [-6.32, 0.01, 20.31], [-6.3, 4.08, 20.31], [-4.19, 6.13, 21.54], [-4.2, 2.0, 21.52], [-6.31, 2.04, 22.77], [-6.31, 6.14, 22.7], [-0.0, 0.05, 23.87], [-8.4, 4.09, 24.0], [-6.32, 6.17, 25.06], [-8.33, 6.43, 26.26], [-6.53, 5.48, 48.96], [-7.62, 0.3, 48.97], [-0.26, 2.29, 48.55], [-0.16, 6.47, 48.54], [-2.33, 7.43, 48.44], [-1.27, 4.4, 48.45], [-7.62, 6.48, 46.51], [-0.26, 1.34, 46.52], [-1.33, 3.41, 46.1], [-1.34, 7.5, 46.11], [-7.65, 4.42, 45.71], [-2.39, 5.46, 45.71], [-0.28, 7.5, 44.01], [-5.53, 6.45, 44.01], [-2.39, 4.42, 43.6], [-6.6, 4.42, 43.6], [-0.3, 5.44, 43.18], [-3.46, 6.48, 43.18], [-1.33, 0.33, 41.46], [-6.58, 7.47, 41.47], [-3.44, 5.44, 41.05], [-7.65, 5.44, 41.05], [-1.35, 6.46, 40.63], [-0.31, 3.41, 40.63], [-6.58, 5.45, 38.92], [-7.62, 0.3, 38.92], [-0.28, 2.36, 38.5], [-0.28, 6.46, 38.5], [-2.4, 7.48, 38.09], [-1.35, 4.43, 38.09], [-7.63, 6.47, 36.37], [-0.26, 1.32, 36.37], [-1.33, 3.38, 35.96], [-1.33, 7.48, 35.96], [-7.65, 4.4, 35.54], [-2.4, 5.45, 35.54], [-0.26, 7.49, 33.83], [-5.51, 6.43, 33.83], [-2.38, 4.4, 33.41], [-6.58, 4.4, 33.41], [-0.29, 5.42, 33.0], [-3.45, 6.47, 32.99], [-1.32, 0.31, 31.3], [-6.58, 7.45, 31.29], [-3.44, 5.42, 30.89], [-7.64, 5.42, 30.89], [-1.34, 6.45, 30.45], [-0.31, 3.38, 30.47], [-6.6, 5.46, 28.67], [-7.71, 0.31, 28.6], [-4.48, 6.49, 28.43], [-0.34, 6.42, 28.43], [-2.41, 7.5, 28.0], [-1.39, 4.38, 27.93], [-2.33, 1.38, 48.96], [-3.41, 4.4, 48.97], [-4.47, 6.38, 48.55], [-4.36, 2.38, 48.54], [-6.53, 3.34, 48.44], [-5.47, 0.3, 48.45], [-3.42, 2.38, 46.51], [-4.47, 5.44, 46.52], [-5.54, 7.51, 46.1], [-5.55, 3.41, 46.11], [-3.45, 0.32, 45.71], [-6.6, 1.37, 45.71], [-4.48, 3.4, 44.01], [-1.32, 2.35, 44.01], [-6.6, 0.32, 43.6], [-2.39, 0.32, 43.6], [-4.51, 1.34, 43.18], [-7.67, 2.39, 43.18], [-5.53, 4.42, 41.46], [-2.37, 3.37, 41.47], [-7.65, 1.34, 41.05], [-3.44, 1.34, 41.05], [-5.55, 2.36, 40.63], [-4.51, 7.51, 40.63], [-2.37, 1.35, 38.92], [-3.42, 4.39, 38.92], [-4.49, 6.46, 38.5], [-4.49, 2.36, 38.5], [-6.6, 3.38, 38.09], [-5.56, 0.33, 38.09], [-3.42, 2.37, 36.37], [-4.47, 5.41, 36.37], [-5.54, 7.48, 35.96], [-5.54, 3.38, 35.96], [-3.45, 0.31, 35.54], [-6.61, 1.35, 35.54], [-4.47, 3.39, 33.83], [-1.31, 2.34, 33.83], [-6.58, 0.31, 33.41], [-2.38, 0.31, 33.41], [-4.49, 1.33, 33.0], [-7.66, 2.38, 32.99], [-5.52, 4.41, 31.31], [-2.38, 3.36, 31.3], [-7.64, 1.32, 30.91], [-3.44, 1.33, 30.91], [-5.55, 2.34, 30.49], [-4.51, 7.48, 30.46], [-2.42, 1.4, 28.61], [-3.47, 4.38, 28.68], [-0.28, 2.42, 28.46], [-4.6, 2.34, 28.47], [-6.63, 3.33, 28.05], [-5.55, 0.33, 28.03]], "relaxed_positions_A": [[-8.41, 2.05, 7.03], [-2.1, 2.05, 8.25], [-8.41, 8.16, 9.4], [-8.41, 4.13, 9.4], [-2.1, 6.14, 10.6], [-2.1, 2.05, 10.6], [-4.2, 2.05, 11.81], [-4.2, 6.14, 11.84], [-2.11, 8.19, 13.04], [-2.11, 4.1, 13.04], [0.0, 6.14, 14.25], [0.0, 2.05, 14.25], [-2.1, 2.05, 15.46], [-2.1, 6.14, 15.46], [0.0, 0.0, 16.68], [0.0, 4.1, 16.68], [-2.1, 6.14, 17.89], [-2.1, 2.05, 17.89], [-4.21, 2.05, 19.11], [-4.21, 6.14, 19.11], [-2.09, -0.0, 20.33], [-2.1, 4.08, 20.33], [0.0, 6.14, 21.53], [0.01, 2.07, 21.53], [-2.09, 2.02, 22.76], [-2.09, 6.12, 22.75], [-4.18, 8.19, 24.07], [-4.18, 4.03, 23.94], [-2.07, 6.05, 25.13], [-4.31, 5.91, 26.33], [-4.21, 2.05, 7.03], [-6.31, 2.05, 8.25], [-4.2, 8.16, 9.4], [-4.2, 4.13, 9.4], [-6.31, 6.14, 10.6], [-6.31, 2.05, 10.6], [-8.41, 2.05, 11.81], [-8.41, 6.14, 11.84], [-6.31, 8.19, 13.04], [-6.31, 4.1, 13.04], [-4.21, 6.14, 14.25], [-4.21, 2.05, 14.25], [-6.31, 2.05, 15.46], [-6.31, 6.14, 15.46], [-4.21, 0.0, 16.68], [-4.21, 4.1, 16.68], [-6.31, 6.14, 17.89], [-6.31, 2.05, 17.89], [-8.41, 2.05, 19.11], [-8.41, 6.14, 19.11], [-6.31, 0.0, 20.32], [-6.3, 4.08, 20.33], [-4.18, 6.13, 21.53], [-4.2, 1.99, 21.54], [-6.3, 2.02, 22.76], [-6.29, 6.14, 22.71], [0.0, 0.04, 23.94], [-8.38, 4.07, 24.0], [-6.28, 6.1, 25.04], [-8.27, 6.41, 26.3], [-6.56, 5.51, 49.01], [-7.65, 0.33, 49.02], [-0.29, 2.32, 48.61], [-0.19, 6.51, 48.59], [-2.36, 7.46, 48.49], [-1.3, 4.43, 48.5], [-7.66, 6.51, 46.57], [-0.29, 1.37, 46.58], [-1.36, 3.45, 46.15], [-1.38, 7.53, 46.16], [-7.68, 4.45, 45.76], [-2.42, 5.5, 45.76], [-0.31, 7.53, 44.06], [-5.56, 6.48, 44.06], [-2.42, 4.45, 43.65], [-6.63, 4.45, 43.65], [-0.33, 5.47, 43.23], [-3.49, 6.52, 43.23], [-1.36, 0.36, 41.52], [-6.61, 7.5, 41.52], [-3.47, 5.47, 41.1], [-7.68, 5.47, 41.1], [-1.38, 6.49, 40.69], [-0.34, 3.44, 40.68], [-6.61, 5.48, 38.97], [-7.65, 0.33, 38.97], [-0.31, 2.4, 38.56], [-0.31, 6.49, 38.56], [-2.43, 7.51, 38.14], [-1.38, 4.46, 38.14], [-7.66, 6.5, 36.42], [-0.29, 1.35, 36.43], [-1.36, 3.42, 36.01], [-1.36, 7.51, 36.01], [-7.68, 4.44, 35.59], [-2.43, 5.48, 35.59], [-0.3, 7.52, 33.88], [-5.54, 6.47, 33.88], [-2.41, 4.44, 33.46], [-6.61, 4.44, 33.46], [-0.32, 5.46, 33.05], [-3.48, 6.5, 33.05], [-1.35, 0.33, 31.33], [-6.62, 7.49, 31.33], [-3.47, 5.44, 30.91], [-7.66, 5.46, 30.89], [-1.38, 6.46, 30.5], [-0.33, 3.42, 30.48], [-6.64, 5.48, 28.73], [-7.8, 0.39, 28.64], [-4.5, 6.57, 28.42], [-0.4, 6.5, 28.39], [-2.45, 7.55, 28.19], [-1.49, 4.42, 27.81], [-2.36, 1.41, 49.01], [-3.44, 4.43, 49.02], [-4.5, 6.41, 48.61], [-4.39, 2.41, 48.59], [-6.56, 3.37, 48.49], [-5.5, 0.33, 48.5], [-3.45, 2.42, 46.57], [-4.5, 5.47, 46.58], [-5.57, 7.54, 46.15], [-5.58, 3.44, 46.16], [-3.48, 0.35, 45.76], [-6.63, 1.4, 45.76], [-4.51, 3.44, 44.06], [-1.35, 2.38, 44.06], [-6.63, 0.35, 43.65], [-2.42, 0.35, 43.65], [-4.54, 1.37, 43.23], [-7.7, 2.42, 43.23], [-5.56, 4.46, 41.52], [-2.4, 3.4, 41.52], [-7.68, 1.37, 41.1], [-3.47, 1.37, 41.1], [-5.58, 2.39, 40.69], [-4.54, 7.54, 40.68], [-2.4, 1.38, 38.97], [-3.45, 4.42, 38.97], [-4.52, 6.49, 38.56], [-4.52, 2.4, 38.56], [-6.63, 3.42, 38.14], [-5.59, 0.37, 38.14], [-3.45, 2.4, 36.42], [-4.5, 5.44, 36.43], [-5.57, 7.51, 36.01], [-5.57, 3.42, 36.01], [-3.48, 0.34, 35.59], [-6.64, 1.39, 35.59], [-4.5, 3.42, 33.88], [-1.34, 2.37, 33.88], [-6.61, 0.34, 33.46], [-2.41, 0.34, 33.46], [-4.52, 1.36, 33.05], [-7.69, 2.41, 33.05], [-5.55, 4.44, 31.34], [-2.4, 3.38, 31.34], [-7.69, 1.34, 30.93], [-3.46, 1.35, 30.95], [-5.61, 2.36, 30.55], [-4.54, 7.53, 30.54], [-2.49, 1.49, 28.68], [-3.5, 4.43, 28.75], [-0.38, 2.49, 28.44], [-4.68, 2.41, 28.49], [-6.68, 3.41, 27.96], [-5.61, 0.4, 28.11]], "largest_force_eV_per_A": 0.07}, "notes_on_the_results": {"warnings": ["Alone, the slab of OsP₂ has states deep in its gap, as a face that isn't fully reconstructed does. Its bare levels, the dipole and the work may therefore be far from a real surface's, and so may the line-up where the crystals hardly bond.", "The joined cell has next to no gap in r²SCAN, so the offsets depend on how the states there are filled."]}, "run_times": ["structure search with the learned potential PET-MAD and D3 (168 atoms): 348 s on 16 vCPUs (AMD EPYC).", "r²SCAN+rVV10 potentials and edges of a bulk crystal in our DFT code, 2 runs (6 atoms): 6 to 11 s each on 16 vCPUs (AMD EPYC).", "HSE06 band edges of a bulk crystal in our DFT code, 2 runs (6 atoms): 7 to 10 s each on 16 vCPUs (AMD EPYC).", "r²SCAN+rVV10 relaxation of a slab in our DFT code, 3 runs (60 to 168 atoms): 67 to 430 s each on 16 vCPUs (AMD EPYC, Intel Xeon).", "r²SCAN+rVV10 single point of a slab in our DFT code (168 atoms): 143 s on 60 vCPUs (AMD EPYC).", "r²SCAN+rVV10 single point of a slab in our DFT code, 2 runs (60 to 108 atoms): 37 to 162 s each on 16 vCPUs (AMD EPYC)."]}